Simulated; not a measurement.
{"material": "P4₁2₁2 SiO₂(101) on P-3m1 GeSb₄Te₇(0001)", "family": "junctions of semiconductors and insulators", "design": {"substrate": "GeSb4Te7", "film": "SiO2 P4_12_12", "fit": 1}, "method": "Our DFT code. r²SCAN+rVV10 with PAW at 480 eV and a dipole correction, on two stoichiometric slabs that meet at one interface, in vacuum. A metal's slab is about 12 Å thick, and another's about 18 to 22 Å, or less in the densest crystals. The learned potential PET-MAD, with D3, thins the strained film, relaxes each slab's far face, and searches the placings of a few stored endings. It moves a magnetic metal, and some other magnets, only as a whole, and those thin as a usual metal does. For up to three pairs of endings, DFT then relaxes up to 6 Å on each side of the interface, with the rest of the film rigid, and the same atoms of each slab alone. The values are those of the pair with the highest work of separation less the cost of its two cuts, which is the potential's less what the bare slabs gain in DFT. Band edges are the unstrained bulk crystals' in HSE06, plus spin–orbit shifts from r²SCAN in VASP where an element is as heavy as Cu (in a magnet, only with Se, Br, Te or I). They are lined up by the atoms' potentials in each slab's middle, and followed to the interface along any field there. Where a metal's carriers enter r²SCAN's own bands, they are read just behind the relaxed atoms. The crystals were relaxed once beforehand in VASP's r²SCAN+rVV10, and PET-MAD ranked their faces.", "check_against_measurements": {"summary": "The valence offsets were compared with published measurements on 103 pairs, whatever face was measured, and the conduction offsets on 40, many of them derived from measured gaps. They were 0.91 and 0.93 eV off (root mean square). Half of the valence offsets were within 0.38 eV, but 19 missed by over 1 eV, and the worst by 3.9 eV. Sorted afterwards, those with a face that is said to be made neutral by a partly filled plane, or with a warning of a field, did no better than predicting no change, and those with a gap of over 6 eV were about 1.2 eV off. The work and the dipole are unchecked. About a fifth of the library was added after this comparison: most of its magnets, ordered alloys and semimetals, every crystal of over 24 atoms, and those with Pr, Nd or a noble gas.", "properties": {"valence offset": {"bar": "missed, with a mean error in a change of 0.92 eV, against a bar of 0.35 and 1.76 for predicting no change", "least_change_taken_as_resolved": "0.95 eV"}, "conduction offset": {"bar": "missed, with a mean error in a change of 0.70 eV, against a bar of 0.35 and 1.42 for predicting no change", "least_change_taken_as_resolved": "0.95 eV"}}}, "no_result": "The band edges of bulk GeSb₄Te₇ couldn't be calculated, so no DFT was run on the interface. The electrons did not reach self-consistency.", "run_times": ["r²SCAN+rVV10 potentials and edges of a bulk crystal in our DFT code, 2 runs (12 atoms): 4 to 17 s each on 16 vCPUs (AMD EPYC).", "HSE06 band edges of a bulk crystal in our DFT code, 2 runs (12 atoms): 8 to 36 s each on 16 vCPUs (AMD EPYC).", "a step, with no result: 393 s on 16 vCPUs (AMD EPYC).", "structure search with the learned potential PET-MAD and D3 (276 atoms): 537 s on 16 vCPUs (Intel Xeon)."]}